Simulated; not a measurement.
{"solid": "ScN", "about": "A crystal that was tested as a rival to conductors in their atomic layer deposition. It may be unstable, or no solid at these temperatures. It was relaxed from a database's structure, with no shaking. No other forms were searched, so this needn't be the lowest or the usual one.", "method": "Plane-wave PAW DFT, with no Hubbard U or spin–orbit coupling. rev-vdW-DF2 made the structures, and the other functionals are single points on those. Each energy had a search for lower electronic states, and is extrapolated to no smearing. optB88-vdW is close kin to rev-vdW-DF2, so their agreement shows little, and RPBE has no dispersion, which leaves layered and molecular crystals strained or unbound. Every functional's thermal terms come from rev-vdW-DF2's harmonic phonons (by phonopy), at a fixed volume, with no electronic, magnetic or configurational entropy. Melting, sublimation and other changes of phase are ignored.", "lab_check": "This sort of solid hasn't been checked against measurements here.", "formation_in_eV_an_atom": {"from": "solid Sc and N₂ as an ideal gas at 1 bar", "static_energy": {"rev-vdW-DF2": -2.107, "r²SCAN+rVV10": -2.262, "optB88-vdW": -2.168, "RPBE": -1.715}, "agreement_on_that": "The methods agree on the sign, and range over 0.55 eV an atom, or 27% of their mean.", "enthalpy_at_298_K": {"rev-vdW-DF2": -2.108, "r²SCAN+rVV10": -2.263, "optB88-vdW": -2.169, "RPBE": -1.716}, "free_energy_at_200_°C": {"rev-vdW-DF2": -1.867, "r²SCAN+rVV10": -2.022, "optB88-vdW": -1.928, "RPBE": -1.475}, "free_energy_at_300_°C": {"rev-vdW-DF2": -1.817, "r²SCAN+rVV10": -1.972, "optB88-vdW": -1.878, "RPBE": -1.425}, "free_energy_at_400_°C": {"rev-vdW-DF2": -1.767, "r²SCAN+rVV10": -1.923, "optB88-vdW": -1.829, "RPBE": -1.375}}, "in_rev-vdW-DF2": {"space_group": "Fm-3m (225)", "volume_in_Å³_an_atom": 11.32, "shortest_distances_in_Å": {"N–N": 3.175, "N–Sc": 2.245, "Sc–Sc": 3.175}, "structure": {"cell": {"a_Å": 3.175, "b_Å": 3.175, "c_Å": 3.175, "alpha": 60.0, "beta": 60.0, "gamma": 60.0}, "fractional_positions": "Sc 0.0000 0.0000 0.0000; N 0.5000 0.5000 0.5000"}, "phonons": {"atoms_in_the_supercell": 40, "highest_in_cm⁻¹_with_no_LO–TO_splitting": 672, "zero_point_energy_in_eV_an_atom": 0.069, "entropy_at_298_K_in_J/K_a_mole_of_formula_units": 30.9}}, "Kohn–Sham_gap_in_eV_on_the_k-mesh,_which_can_miss_the_band_edges_or_a_crossing": {"rev-vdW-DF2": 0.0, "r²SCAN+rVV10": 0.3, "optB88-vdW": 0.01, "RPBE": 0.01}, "doubts": ["Some of these results are doubtful; see the notes after them."], "notes_on_the_results": {"doubts": ["r²SCAN+rVV10's value counts from a magnetic state of Sc, which has no moment in rev-vdW-DF2."]}, "run_times": ["rev-vdW-DF2 relaxation of a crystal (2 atoms): 4 s on 16 vCPUs (AMD EPYC).", "rev-vdW-DF2 single point, with a search for lower electronic states (2 atoms): 6 s on 16 vCPUs (AMD EPYC).", "r²SCAN+rVV10 single point, with a search for lower electronic states (2 atoms): 6 s on 16 vCPUs (AMD EPYC).", "optB88-vdW single point, with a search for lower electronic states (2 atoms): 8 s on 16 vCPUs (AMD EPYC).", "RPBE single point, with a search for lower electronic states (2 atoms): 9 s on 16 vCPUs (AMD EPYC).", "rev-vdW-DF2 forces for phonopy's finite displacements, in the DFT code (40 atoms): 21 s on 16 vCPUs (AMD EPYC)."]}